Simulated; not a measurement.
{"material": "Pm-3m PbTiO₃(100) on Fm-3m MgO(100)", "family": "junctions of semiconductors and insulators", "design": {"substrate": "MgO", "film": "PbTiO3 Pm-3m", "fit": 1}, "method": "One abrupt interface between two stoichiometric slabs in vacuum, at 0 K, with the film strained to the substrate. Indices are on the axes of each space group's standard setting. Each crystal was relaxed beforehand in r²SCAN+rVV10 in VASP. The learned potential PET-MAD ranked its faces and endings, and with D3 chose the arrangement, and but for magnetic metals and some other magnets set the film's thinning and inner displacements and each slab's far face, which DFT holds as they are. r²SCAN+rVV10 in our DFT code (PAW, 480 eV, dipole correction) relaxed up to 6 Å on each side of the interface, and the same atoms of each slab alone, for up to three pairs of endings. The values are those of the pair with the highest work of separation less the cost of its two cuts, which is the potential's less what the bare slabs gain in DFT. Band edges are those of the unstrained bulk crystals in HSE06, plus any spin–orbit shift from r²SCAN in VASP, lined up by the atoms' potentials in each slab's middle, and followed to the interface along any field there.", "check_against_measurements": {"summary": "The valence offsets were compared with published measurements on 103 pairs, whatever face was measured, and the conduction offsets on 40, many of them derived from measured gaps. They were 0.91 and 0.93 eV off (root mean square). Half of the valence offsets were within 0.38 eV, but 19 missed by over 1 eV, and the worst by 3.9 eV. Sorted afterwards, those with a face that is said to be made neutral by a partly filled plane, or with a warning of a field, did no better than predicting no change, and those with a gap of over 6 eV were about 1.2 eV off. The work and the dipole are unchecked. About a fifth of the library was added after this comparison: most of its magnets, ordered alloys and semimetals, every crystal of over 24 atoms, and those with Pr, Nd or a noble gas.", "properties": {"valence offset": {"bar": "missed, with a mean error in a change of 0.92 eV, against a bar of 0.35 and 1.76 for predicting no change", "least_change_taken_as_resolved": "0.95 eV"}, "conduction offset": {"bar": "missed, with a mean error in a change of 0.70 eV, against a bar of 0.35 and 1.42 for predicting no change", "least_change_taken_as_resolved": "0.95 eV"}}}, "known_limit": "Our DFT code often warns that a k-mesh, which is shifted off Γ, lacks the crystal's symmetry. For 107 bulk crystals with that warning, the HSE06 gaps were within 0.1 eV of VASP's. Its effect on the slabs is untested.", "warnings": ["Nothing tests how far the two crystals would react in time, or whether this interface could be grown. Other faces, endings or oxygen contents can give very different values."], "substrate": {"formula": "MgO", "space_group": "Fm-3m", "lattice_lengths_A": [4.185, 4.185, 4.185], "face": "(100)", "cells_in_the_ending": 1, "outer_planes_before_relaxing": "MgO, MgO at 2.1 Å", "on_the_relaxed_bare_face": "each element's outermost atom lies at a depth of 0.0 Å for O and 0.0 Å for Mg", "hse06_gap_eV": 6.69, "r2scan_rvv10_gap_without_spin_orbit_coupling_eV": 5.78, "spin_orbit_coupling_included": false, "bare_ionisation_energy_eV": 6.3, "bare_electron_affinity_eV": -0.39}, "film": {"formula": "PbTiO3", "space_group": "Pm-3m", "lattice_lengths_A": [3.93, 3.93, 3.93], "face": "(100)", "cells_in_the_ending": 1, "outer_planes_before_relaxing": "TiO₂, PbO at 2.0 Å", "on_the_relaxed_bare_face": "each element's outermost atom lies at a depth of 0.0 Å for O, 0.3 Å for Ti and 2.0 Å for Pb", "note": "The lattice lengths are the unstrained crystal's, and the bare levels the strained film's.", "hse06_gap_eV": 2.71, "r2scan_rvv10_gap_without_spin_orbit_coupling_eV": 1.91, "spin_orbit_coupling_included": true, "bare_ionisation_energy_eV": 6.61, "bare_electron_affinity_eV": 3.91}, "fit": "5 cells of PbTiO₃(100) on 8 of MgO(100), with [02-1] along [001], in 70.0 Å² and 269 atoms; the film is strained by −4.8% and −4.8% in the plane and +4.4% along its normal", "values": {"valence_offset_eV": 0.18, "conduction_offset_eV": -3.8, "work_of_separation_J_per_m2": 0.8, "shortest_distance_across_A": 1.89, "interface_dipole_eV": 0.5, "alignment": "straddling (type I), with the lower conduction edge in PbTiO₃ and the higher valence edge in PbTiO₃"}, "standard_errors": {}, "definitions": {"valence_offset_eV": "The film's valence edge less the substrate's.", "conduction_offset_eV": "The film's conduction edge less the substrate's.", "work_of_separation_J_per_m2": "The energy to part the interface into two relaxed slabs, with the film still strained.", "shortest_distance_across_A": "The shortest distance between an atom of the substrate and one of the film.", "interface_dipole_eV": "How far joining raises the film's levels against the substrate's, from where a common vacuum level puts them."}, "search": ["the learned potential PET-MAD, with D3's dispersion, relaxed 32 placings of 2 pairs of endings, and has a work of separation of 1.07 J/m² for this one", "MgO ends, before relaxing and in one cell of its face, in MgO, MgO at 2.1 Å", "PbTiO₃ ends, before relaxing and in one cell of its face, in TiO₂, PbO at 2.0 Å"], "other_endings": ["in the same DFT with PbTiO₃ ending in PbO, TiO₂ at 2.0 Å, which ranks 0.18 J/m² behind: valence offset +1.01 eV, conduction offset −2.97 eV, dipole −0.35 eV and work of separation 0.61 J/m², with a bare ionisation energy of 4.94 eV for PbTiO₃ and O–Mg nearest across (its joined cell's furthest atom, of O, moved 0.85 Å; less sure, for the start of a reaction or of mixing)"], "bonding": "shortest distance across 1.89 Å (Ti–O, the film's atom first); contacts within 1.17 times their covalent radii and 0.7 Å of both atoms' shortest: Ti–O 1.4 per nm² at 1.89 Å, Ti–Mg 5.7 per nm² at 3.05–3.06 Å", "structure": {"cell_A": [[5.918, 5.918, 0.0], [-5.918, 5.918, 0.0], [0.0, 0.0, 51.2]], "symbols": "Mg O Mg O Mg O Mg O Mg O Mg O Mg O Mg O Mg O Mg O Mg O Mg O Mg O Mg O Mg O Mg O Mg O Mg O Mg O Mg O Mg O Mg O Mg O Mg O Mg O Mg O Mg O Mg O Mg O Mg O Mg O Mg O Mg O Mg O Mg O Mg O Mg O Mg O Mg O Mg O Mg O Mg O Mg O Mg O Mg O Mg O Mg O Mg O Mg O Mg O Mg O Mg O Mg O Mg O Mg O Mg O Mg O Mg O Mg O Mg O Mg O Mg O Mg O Mg O Mg O Mg O Mg O Mg O Mg O Mg O Mg O Mg O Pb O Ti O O Pb O Ti O O Pb O Ti O O Pb O Ti O O Pb O Ti O O Pb O Ti O O Pb O Ti O O Pb O Ti O O Pb O Ti O O Pb O Ti O O Pb O Ti O O Pb O Ti O O Pb O Ti O O Pb O Ti O O Pb O Ti O O Pb O Ti O O Pb O Ti O O Pb O Ti O O Pb O Ti O O Pb O Ti O O Pb O Ti O O Pb O Ti O O Pb O Ti O O Pb O Ti O O Pb O Ti O O", "substrate_atoms": 144, "positions_from_the_learned_potential_A": [[2.96, 8.88, 6.72], [-1.48, 4.44, 6.7], [-1.48, 4.44, 8.81], [2.96, 8.88, 8.83], [-0.0, 5.92, 10.9], [-1.48, 4.44, 10.92], [-1.48, 4.44, 13.0], [-2.96, 5.92, 13.0], [-2.96, 2.96, 15.1], [-1.48, 4.44, 15.1], [-1.48, 4.44, 17.19], [-0.0, 2.96, 17.19], [2.96, 8.88, 19.3], [-1.48, 4.43, 19.26], [-1.5, 4.42, 21.4], [2.93, 8.89, 21.38], [-2.89, 2.91, 23.64], [-1.47, 4.39, 23.41], [-2.96, 5.92, 6.72], [-1.48, 7.4, 6.7], [-1.48, 7.4, 8.81], [-2.96, 5.92, 8.83], [-0.0, 8.88, 10.9], [-1.48, 7.4, 10.92], [-1.48, 7.4, 13.0], [2.96, 2.96, 13.0], [-2.96, 5.92, 15.1], [-1.48, 7.4, 15.1], [-1.48, 7.4, 17.19], [-0.0, 5.92, 17.19], [-2.96, 5.91, 19.31], [-1.48, 7.4, 19.26], [-1.48, 7.4, 21.41], [-2.97, 5.89, 21.38], [-2.9, 5.98, 23.64], [-1.47, 7.39, 23.48], [5.92, 5.92, 6.72], [1.48, 1.48, 6.7], [1.48, 1.48, 8.81], [5.92, 5.92, 8.83], [2.96, 2.96, 10.9], [1.48, 1.48, 10.92], [1.48, 1.48, 13.0], [0.0, 2.96, 13.0], [0.0, 0.0, 15.1], [1.48, 1.48, 15.1], [1.48, 1.48, 17.19], [-2.96, 5.92, 17.19], [-5.91, 5.92, 19.3], [-4.43, 7.39, 19.26], [-4.42, 7.38, 21.4], [-5.89, 5.91, 21.38], [5.85, 5.97, 23.63], [-4.38, 7.41, 23.41], [-0.0, 2.96, 6.72], [1.48, 4.44, 6.7], [1.48, 4.44, 8.81], [-0.0, 2.96, 8.83], [2.96, 5.92, 10.9], [1.48, 4.44, 10.92], [1.48, 4.44, 13.0], [0.0, 5.92, 13.0], [-0.0, 2.96, 15.1], [1.48, 4.44, 15.1], [1.48, 4.44, 17.19], [2.96, 2.96, 17.19], [-0.0, 2.95, 19.29], [1.48, 4.44, 19.25], [1.48, 4.44, 21.34], [0.0, 2.94, 21.33], [0.11, 2.94, 23.45], [1.48, 4.44, 23.34], [-0.0, 5.92, 6.72], [1.48, 7.4, 6.7], [1.48, 7.4, 8.81], [-0.0, 5.92, 8.83], [2.96, 8.88, 10.9], [1.48, 7.4, 10.92], [1.48, 7.4, 13.0], [0.0, 8.88, 13.0], [-0.0, 5.92, 15.1], [1.48, 7.4, 15.1], [1.48, 7.4, 17.19], [2.96, 5.92, 17.19], [-0.01, 5.92, 19.29], [1.47, 7.4, 19.26], [1.46, 7.42, 21.39], [-0.02, 5.92, 21.33], [-0.02, 5.82, 23.44], [1.44, 7.39, 23.41], [-0.0, 8.88, 6.72], [1.48, 10.36, 6.7], [1.48, 10.36, 8.81], [-0.0, 8.88, 8.83], [-2.96, 5.92, 10.9], [1.48, 10.36, 10.92], [-4.44, 4.44, 13.0], [-5.92, 5.92, 13.0], [-0.0, 8.88, 15.1], [-4.44, 4.44, 15.1], [-4.44, 4.44, 17.19], [-2.96, 2.96, 17.19], [-0.0, 8.88, 19.3], [-4.44, 4.44, 19.26], [-4.44, 4.44, 21.4], [0.01, 8.9, 21.38], [-0.05, 8.81, 23.63], [-4.44, 4.44, 23.79], [2.96, 2.96, 6.72], [4.44, 4.44, 6.7], [4.44, 4.44, 8.81], [2.96, 2.96, 8.83], [5.92, 5.92, 10.9], [4.44, 4.44, 10.92], [4.44, 4.44, 13.0], [2.96, 5.92, 13.0], [2.96, 2.96, 15.1], [4.44, 4.44, 15.1], [4.44, 4.44, 17.19], [-0.0, 8.88, 17.19], [-2.95, 8.88, 19.29], [-1.47, 10.36, 19.26], [-1.46, 10.38, 21.39], [-2.94, 8.88, 21.33], [2.98, 3.06, 23.44], [4.43, 4.49, 23.41], [2.96, 5.92, 6.72], [4.44, 7.4, 6.7], [4.44, 7.4, 8.81], [2.96, 5.92, 8.83], [-0.0, 2.96, 10.9], [4.44, 7.4, 10.92], [-1.48, 1.48, 13.0], [2.96, 8.88, 13.0], [2.96, 5.92, 15.1], [-1.48, 1.48, 15.1], [4.44, 7.4, 17.19], [5.92, 5.92, 17.19], [2.96, 5.93, 19.29], [-1.48, 1.48, 19.26], [-1.48, 1.48, 21.41], [2.96, 5.94, 21.33], [2.86, 5.94, 23.43], [-1.48, 1.48, 23.48], [-0.59, 9.09, 44.5], [0.19, 6.83, 44.46], [0.34, 6.79, 42.51], [0.74, 8.62, 42.53], [-1.53, 7.38, 42.44], [-0.8, 9.18, 40.4], [0.23, 6.8, 40.41], [0.28, 6.8, 38.38], [0.87, 8.58, 38.38], [-1.49, 7.4, 38.38], [-0.9, 9.17, 36.33], [0.28, 6.8, 36.33], [0.28, 6.8, 34.28], [0.87, 8.58, 34.28], [-1.49, 7.4, 34.28], [-0.9, 9.17, 32.23], [0.28, 6.8, 32.23], [0.3, 6.83, 30.28], [0.85, 8.59, 30.22], [-1.49, 7.4, 30.01], [-0.83, 9.08, 28.06], [0.47, 6.78, 28.11], [0.35, 6.8, 26.26], [0.62, 8.64, 25.81], [-1.49, 7.4, 26.51], [2.96, 7.91, 44.5], [3.74, 5.65, 44.46], [3.89, 5.61, 42.51], [4.3, 7.43, 42.53], [2.02, 6.2, 42.44], [2.75, 8.0, 40.4], [3.79, 5.62, 40.41], [3.83, 5.62, 38.38], [4.43, 7.4, 38.38], [2.06, 6.21, 38.38], [2.65, 7.99, 36.33], [3.83, 5.62, 36.33], [3.83, 5.62, 34.28], [4.43, 7.4, 34.28], [2.06, 6.21, 34.28], [2.65, 7.99, 32.23], [3.83, 5.62, 32.23], [3.85, 5.61, 30.28], [4.43, 7.39, 30.01], [2.06, 6.19, 30.19], [2.74, 8.07, 28.04], [3.81, 5.42, 28.1], [3.83, 5.55, 26.26], [4.43, 7.39, 26.51], [2.16, 6.24, 25.85], [-1.77, 5.54, 44.5], [-0.99, 3.28, 44.46], [-0.84, 3.24, 42.51], [-0.44, 5.07, 42.53], [-2.71, 3.83, 42.44], [-1.98, 5.63, 40.4], [-0.95, 3.25, 40.41], [-0.9, 3.25, 38.38], [-0.31, 5.03, 38.38], [-2.68, 3.85, 38.38], [-2.08, 5.62, 36.33], [-0.9, 3.25, 36.33], [-0.9, 3.25, 34.28], [-0.31, 5.03, 34.28], [-2.68, 3.85, 34.28], [-2.08, 5.62, 32.23], [-0.9, 3.25, 32.23], [-0.92, 3.27, 30.27], [-0.29, 5.03, 30.2], [-2.68, 3.82, 30.22], [-2.16, 5.72, 28.04], [-0.87, 3.43, 28.11], [-0.89, 3.33, 26.26], [-0.34, 5.14, 25.86], [-2.74, 3.58, 25.82], [1.78, 4.36, 44.5], [-3.36, 8.02, 44.46], [-3.21, 7.98, 42.51], [3.11, 3.88, 42.53], [0.84, 2.65, 42.44], [1.57, 4.45, 40.4], [-3.32, 7.99, 40.41], [-3.27, 7.99, 38.38], [3.24, 3.85, 38.38], [0.87, 2.66, 38.38], [1.47, 4.44, 36.33], [-3.27, 7.99, 36.33], [-3.27, 7.99, 34.28], [3.24, 3.85, 34.28], [0.87, 2.66, 34.28], [1.47, 4.44, 32.23], [-3.27, 7.99, 32.23], [-3.28, 7.97, 30.28], [3.23, 3.84, 30.2], [0.87, 2.67, 30.2], [1.47, 4.45, 28.34], [-3.46, 8.02, 28.1], [-3.35, 8.0, 26.26], [3.28, 3.73, 25.83], [0.76, 2.63, 25.83], [0.59, 0.81, 44.5], [1.38, 10.38, 44.46], [-4.39, 4.43, 42.51], [-3.99, 6.25, 42.53], [-0.34, 10.93, 42.44], [0.38, 0.9, 40.4], [1.42, 10.35, 40.41], [1.47, 10.36, 38.38], [-3.86, 6.21, 38.38], [-0.31, 10.95, 38.38], [0.28, 0.89, 36.33], [1.47, 10.36, 36.33], [1.47, 10.36, 34.28], [-3.86, 6.21, 34.28], [-0.31, 10.95, 34.28], [0.28, 0.89, 32.23], [1.47, 10.36, 32.23], [1.47, 10.36, 30.06], [-3.84, 6.21, 30.22], [-0.3, 10.96, 30.22], [0.19, 0.81, 28.05], [1.46, 10.36, 28.09], [1.47, 10.36, 25.74], [-3.59, 6.15, 25.82], [-0.24, 11.2, 25.81]], "relaxed_positions_A": [[2.96, 8.88, 6.72], [-1.48, 4.44, 6.7], [-1.48, 4.44, 8.81], [2.96, 8.88, 8.83], [-0.0, 5.92, 10.9], [-1.48, 4.44, 10.92], [-1.48, 4.44, 13.0], [-2.96, 5.92, 13.0], [-2.96, 2.96, 15.1], [-1.48, 4.44, 15.1], [-1.48, 4.44, 17.19], [0.0, 2.96, 17.19], [2.96, 8.87, 19.29], [-1.49, 4.43, 19.29], [-1.5, 4.42, 21.4], [2.93, 8.89, 21.43], [-2.9, 2.89, 23.6], [-1.47, 4.39, 23.47], [-2.96, 5.92, 6.72], [-1.48, 7.4, 6.7], [-1.48, 7.4, 8.81], [-2.96, 5.92, 8.83], [-0.0, 8.88, 10.9], [-1.48, 7.4, 10.92], [-1.48, 7.4, 13.0], [2.96, 2.96, 13.0], [-2.96, 5.92, 15.1], [-1.48, 7.4, 15.1], [-1.48, 7.4, 17.19], [0.0, 5.92, 17.19], [-2.95, 5.92, 19.29], [-1.48, 7.4, 19.29], [-1.48, 7.4, 21.4], [-2.97, 5.89, 21.43], [-2.89, 5.98, 23.6], [-1.48, 7.4, 23.52], [5.92, 5.92, 6.72], [1.48, 1.48, 6.7], [1.48, 1.48, 8.81], [5.92, 5.92, 8.83], [2.96, 2.96, 10.9], [1.48, 1.48, 10.92], [1.48, 1.48, 13.0], [0.0, 2.96, 13.0], [0.0, 0.0, 15.1], [1.48, 1.48, 15.1], [1.48, 1.48, 17.19], [-2.96, 5.92, 17.19], [-5.92, 5.92, 19.29], [-4.43, 7.39, 19.29], [-4.42, 7.38, 21.4], [-5.89, 5.91, 21.43], [5.85, 5.98, 23.6], [-4.38, 7.41, 23.47], [-0.0, 2.96, 6.72], [1.48, 4.44, 6.7], [1.48, 4.44, 8.81], [-0.0, 2.96, 8.83], [2.96, 5.92, 10.9], [1.48, 4.44, 10.92], [1.48, 4.44, 13.0], [0.0, 5.92, 13.0], [0.0, 2.96, 15.1], [1.48, 4.44, 15.1], [1.48, 4.44, 17.19], [2.96, 2.96, 17.19], [-0.0, 2.95, 19.29], [1.48, 4.44, 19.27], [1.48, 4.44, 21.34], [0.0, 2.94, 21.36], [0.09, 2.95, 23.43], [1.48, 4.44, 23.37], [-0.0, 5.92, 6.72], [1.48, 7.4, 6.7], [1.48, 7.4, 8.81], [-0.0, 5.92, 8.83], [2.96, 8.88, 10.9], [1.48, 7.4, 10.92], [1.48, 7.4, 13.0], [0.0, 8.88, 13.0], [0.0, 5.92, 15.1], [1.48, 7.4, 15.1], [1.48, 7.4, 17.19], [2.96, 5.92, 17.19], [-0.01, 5.92, 19.29], [1.47, 7.41, 19.29], [1.46, 7.42, 21.4], [-0.02, 5.92, 21.36], [-0.01, 5.83, 23.43], [1.43, 7.39, 23.46], [-0.0, 8.88, 6.72], [1.48, 10.36, 6.7], [1.48, 10.36, 8.81], [-0.0, 8.88, 8.83], [-2.96, 5.92, 10.9], [1.48, 10.36, 10.92], [-4.44, 4.44, 13.0], [-5.92, 5.92, 13.0], [0.0, 8.88, 15.1], [-4.44, 4.44, 15.1], [-4.44, 4.44, 17.19], [-2.96, 2.96, 17.19], [-0.0, 8.88, 19.29], [-4.44, 4.44, 19.29], [-4.44, 4.44, 21.35], [0.01, 8.91, 21.43], [-0.06, 8.81, 23.6], [-4.44, 4.44, 23.85], [2.96, 2.96, 6.72], [4.44, 4.44, 6.7], [4.44, 4.44, 8.81], [2.96, 2.96, 8.83], [5.92, 5.92, 10.9], [4.44, 4.44, 10.92], [4.44, 4.44, 13.0], [2.96, 5.92, 13.0], [2.96, 2.96, 15.1], [4.44, 4.44, 15.1], [4.44, 4.44, 17.19], [0.0, 8.88, 17.19], [-2.95, 8.88, 19.29], [-1.47, 10.36, 19.29], [-1.46, 10.38, 21.4], [-2.94, 8.88, 21.36], [2.97, 3.05, 23.43], [4.43, 4.49, 23.46], [2.96, 5.92, 6.72], [4.44, 7.4, 6.7], [4.44, 7.4, 8.81], [2.96, 5.92, 8.83], [-0.0, 2.96, 10.9], [4.44, 7.4, 10.92], [-1.48, 1.48, 13.0], [2.96, 8.88, 13.0], [2.96, 5.92, 15.1], [-1.48, 1.48, 15.1], [4.44, 7.4, 17.19], [5.92, 5.92, 17.19], [2.96, 5.92, 19.29], [-1.48, 1.48, 19.29], [-1.48, 1.48, 21.4], [2.96, 5.94, 21.36], [2.87, 5.93, 23.42], [-1.48, 1.48, 23.52], [-0.59, 9.09, 44.56], [0.19, 6.83, 44.52], [0.34, 6.79, 42.58], [0.74, 8.62, 42.6], [-1.53, 7.38, 42.5], [-0.8, 9.18, 40.46], [0.23, 6.8, 40.48], [0.28, 6.81, 38.44], [0.87, 8.58, 38.44], [-1.49, 7.4, 38.44], [-0.9, 9.17, 36.39], [0.28, 6.81, 36.39], [0.28, 6.81, 34.34], [0.87, 8.58, 34.34], [-1.49, 7.4, 34.34], [-0.9, 9.17, 32.29], [0.28, 6.81, 32.29], [0.29, 6.83, 30.31], [0.86, 8.58, 30.31], [-1.49, 7.4, 30.08], [-0.84, 9.11, 28.06], [0.45, 6.79, 28.17], [0.34, 6.82, 26.3], [0.63, 8.65, 25.91], [-1.49, 7.4, 26.52], [2.96, 7.91, 44.56], [3.74, 5.65, 44.52], [3.89, 5.61, 42.58], [4.29, 7.44, 42.6], [2.02, 6.2, 42.5], [2.75, 8.0, 40.46], [3.78, 5.62, 40.48], [3.83, 5.62, 38.44], [4.42, 7.4, 38.44], [2.06, 6.21, 38.44], [2.65, 7.99, 36.39], [3.83, 5.62, 36.39], [3.83, 5.62, 34.34], [4.42, 7.4, 34.34], [2.06, 6.21, 34.34], [2.65, 7.99, 32.29], [3.83, 5.62, 32.29], [3.85, 5.61, 30.31], [4.43, 7.4, 30.08], [2.06, 6.2, 30.26], [2.71, 8.05, 28.06], [3.81, 5.45, 28.16], [3.84, 5.56, 26.3], [4.43, 7.39, 26.52], [2.14, 6.25, 25.97], [-1.77, 5.54, 44.56], [-0.99, 3.28, 44.52], [-0.84, 3.24, 42.58], [-0.44, 5.07, 42.6], [-2.71, 3.83, 42.5], [-1.98, 5.63, 40.46], [-0.95, 3.25, 40.48], [-0.9, 3.25, 38.44], [-0.31, 5.03, 38.44], [-2.68, 3.85, 38.44], [-2.09, 5.62, 36.39], [-0.9, 3.25, 36.39], [-0.9, 3.25, 34.34], [-0.31, 5.03, 34.34], [-2.68, 3.85, 34.34], [-2.09, 5.62, 32.29], [-0.9, 3.25, 32.29], [-0.92, 3.27, 30.31], [-0.3, 5.03, 30.26], [-2.68, 3.83, 30.31], [-2.15, 5.69, 28.05], [-0.88, 3.42, 28.16], [-0.91, 3.31, 26.3], [-0.35, 5.11, 25.97], [-2.75, 3.6, 25.92], [1.78, 4.36, 44.56], [-3.36, 8.02, 44.52], [-3.21, 7.98, 42.58], [3.11, 3.88, 42.6], [0.84, 2.65, 42.5], [1.57, 4.45, 40.46], [-3.32, 7.99, 40.48], [-3.27, 7.99, 38.44], [3.24, 3.85, 38.44], [0.87, 2.66, 38.44], [1.47, 4.44, 36.39], [-3.27, 7.99, 36.39], [-3.27, 7.99, 34.34], [3.24, 3.85, 34.34], [0.87, 2.66, 34.34], [1.47, 4.44, 32.29], [-3.27, 7.99, 32.29], [-3.28, 7.97, 30.31], [3.23, 3.84, 30.26], [0.87, 2.68, 30.26], [1.46, 4.44, 28.31], [-3.44, 8.01, 28.16], [-3.33, 7.99, 26.3], [3.28, 3.76, 25.95], [0.79, 2.62, 25.95], [0.59, 0.81, 44.56], [1.38, 10.38, 44.52], [-4.39, 4.43, 42.58], [-3.99, 6.25, 42.6], [-0.34, 10.93, 42.5], [0.38, 0.9, 40.46], [1.42, 10.35, 40.48], [1.47, 10.36, 38.44], [-3.86, 6.21, 38.44], [-0.31, 10.95, 38.44], [0.28, 0.89, 36.39], [1.47, 10.36, 36.39], [1.47, 10.36, 34.34], [-3.86, 6.21, 34.34], [-0.31, 10.95, 34.34], [0.28, 0.89, 32.29], [1.47, 10.36, 32.29], [1.47, 10.36, 30.11], [-3.85, 6.21, 30.31], [-0.31, 10.96, 30.31], [0.22, 0.82, 28.06], [1.47, 10.35, 28.21], [1.47, 10.36, 25.74], [-3.62, 6.14, 25.93], [-0.23, 11.19, 25.92]], "largest_force_eV_per_A": 0.03}, "notes_on_the_results": {"warnings": ["In the slab of PbTiO₃, the elements' potentials have shifted from the bulk's by amounts that differ by 0.54 eV, and their mean places its edges."]}, "run_times": ["structure search with the learned potential PET-MAD and D3 (269 atoms): 684 s on 16 vCPUs (AMD EPYC).", "r²SCAN+rVV10 potentials and edges of a bulk crystal in our DFT code, 2 runs (2 to 5 atoms): 6 to 7 s each on 16 vCPUs (AMD EPYC, Intel Xeon).", "HSE06 band edges of a bulk crystal in our DFT code, 2 runs (2 to 5 atoms): 4 to 5 s each on 16 vCPUs (AMD EPYC).", "r²SCAN+rVV10 relaxation of a slab in our DFT code, 5 runs (125 to 269 atoms): 100 to 1,128 s each on 16 vCPUs (AMD EPYC).", "r²SCAN+rVV10 single point of a slab in our DFT code, 2 runs (269 atoms): 421 to 486 s each on 60 vCPUs (Intel Xeon).", "r²SCAN+rVV10 single point of a slab in our DFT code, 3 runs (125 to 144 atoms): 121 to 173 s each on 16 vCPUs (AMD EPYC)."]}